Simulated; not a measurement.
{"reaction": "Ti(NH2)CpCl2 + NH3 → Ti(NH2)2CpCl + HCl", "what": "Protolysis in the gas: the NH2 of NH3 takes the place of Cl on Ti, and that leaves with its H.", "abbreviations": {"Cp": "cyclopentadienyl, C5H5"}, "about": "One reaction of two uncharged molecules in the gas. The first is a precursor for atomic layer or chemical vapour deposition, a fragment of one or the product of its earlier exchanges, and the other a co-reactant, etchant, by-product or radical that it may meet. Such reactions run where doses overlap, and are only analogues of those on a surface. The reaction was listed by rule, so the same pair may react faster in another way, and its molecules may never have been made. Each is taken as a monomer, though some, such as BH3 and many of Al's, dimerise. Formulas show which atoms are joined, and no multiple bonds.", "method": {"program": "PySCF 2.15.1, in Gaussian basis sets with density fitting. Elements beyond Kr have scalar-relativistic core potentials, and lighter ones no relativity.", "search": "The learned potential OrbMol-v2 searched each molecule's shapes, conformers and spins. It sought the path from random guesses with the bonds half made, and by drawing the free molecules together, and followed each saddle down on both sides. Isomers of one complex are taken to interconvert freely.", "structures": "The lowest few forms of each molecule and the lowest path's saddles were relaxed in ωB97X-D3(BJ), in def2-TZVP with def2-SVP on C and H. So were that path's intermediates, and the reactants' complex and the deepest one where the potential binds them by over 34 kJ/mol, in one whole spin. That functional also gave the harmonic vibrations (by finite differences), the dipoles, the Mayer bond orders and the Hirshfeld charges, whose free atoms are spherical, spin-restricted Hartree–Fock ones.", "energies": "Single points on those structures in def2-TZVPD, with no counterpoise correction. ωB97M-V is the main method, and each molecule has the spin that is lowest in it. Open shells are unrestricted, and so is a singlet saddle, pair's complex or molecule with a partly filled d shell, where ωB97X-D3(BJ) finds that lower. Those states were tested for stability only in that functional, from which the others start. The d⁰ molecules of Cr, Ru and Os were tested too, unless a doubt says otherwise, but are taken as open shells only where all four functionals prefer that by 8 kJ/mol or more, since exact exchange favours it. Other singlet molecules are restricted and untested. r²SCAN has no exact exchange, and usually puts barriers too low. Spin–orbit coupling is left out, but for the levels of free O, OH and halogen atoms, which are from separate first-order PBE0 runs in our DFT code.", "CCSD(T)": "On restricted Hartree–Fock orbitals with a frozen core, in def2-TZVPP, plus MP2's change on going to def2-QZVPP. It isn't extrapolated to a complete basis. Transition metals' outer s and p shells, and the d shells of Ga to Br and In to I, are correlated in these valence bases with no counterpoise correction, which overbinds their saddles and complexes (by up to 26 kJ/mol, or 39%, in a few tests in MP2).", "thermal_terms": "Ideal gases at 1 bar, of rigid rotors with unscaled harmonic vibrations, each in one conformer. The entropy of modes under about 100 cm⁻¹ is damped by Grimme's formula. All the methods share these terms.", "rates": "Transition-state theory from the free reactants over each saddle, with Eckart's tunnelling. That is in series with their meeting, as hard spheres 5 Å across, and with the products' parting, by detailed balance with such a meeting (or for a single product, with its falling apart at kT/h). They're forward rates, in the limit of high pressure, with any complex in a steady state. An error of 10 kJ/mol changes one eightfold at 300 °C. The shared entropies' error can be tenfold too, and isn't in the spread."}, "known_errors": ["Against measurements on small molecules, ωB97M-V missed three of our five marks. Its reaction enthalpies are off by 7 kJ/mol on average (8%) in 27 cases with no transition metal, which passed, and by 20 (24%) in 14 with one, which missed. Its 16 rates of abstraction are off threefold on average, which passed. Its 12 other rates are off twentyfold, and their changes between like cases by 106%, which missed. The worst are its only two of transition metals: Ti(NMe2)4 with NH3 is ten million times too slow, for no known reason, and Fe(CO)4 with H2, which changes spin, 20,000 times too fast. Its 20 activation energies are off by 7 kJ/mol (42%), which missed. In that order CCSD(T), which lacks that Ti case, is off by 6%, 16%, elevenfold, eightfold and 21%. Four more cases have no calculated rate. Nearly all the rates are of silanes and germanes, and none is of Mo, W, Ru, Rh or Ir, nor of an exchange between centres, a silylation, an addition to an oxo or a transfer of O.", "In 47 random cases with a rate, most of them small, a separate search from other random starts gave one over ten times higher in 1 (2%), by 300,000 times, and over ten times lower in 2.", "DFT refines only the potential's lowest saddle for a stage, unless that fails. "], "molecules": {"Ti(NH2)CpCl2": {"spin": "singlet", "reacting_bonds": ["Ti–Cl 2.24 Å, order 1.06"], "dipole_D": 4.64, "symmetry_number": 1}, "NH3": {"spin": "singlet", "reacting_bonds": ["H–N 1.01 Å, order 1.00"], "dipole_D": 1.7, "symmetry_number": 3}, "Ti(NH2)2CpCl": {"spin": "singlet", "reacting_bonds": ["Ti–N 1.89 Å, order 1.19"], "dipole_D": 3.63, "symmetry_number": 1}, "HCl": {"spin": "singlet", "reacting_bonds": ["H–Cl 1.28 Å, order 0.99"], "dipole_D": 1.26, "symmetry_number": 1}}, "reaction_enthalpy_at_298_K_kJ_mol": {"ωB97M-V": 89.6, "PW6B95-D3(BJ)": 95.8, "PBE0-D3(BJ)": 94.8, "r²SCAN-D4": 95.3, "CCSD(T)": 90.2, "range": "6.2 kJ/mol, 7% of their mean size", "signs": "agree"}, "of_which_zero_point_kJ_mol": -12.0, "reaction_entropy_at_298_K_J_mol_K": 8.9, "ωB97M-V_reaction_free_energy_at_1_bar_kJ_mol": {"100 °C": 86.4, "200 °C": 85.5, "300 °C": 84.3, "400 °C": 83.0}, "paths": [{"whole_spin": "singlet", "tries": 216, "path": "The lowest found. A lower one may exist.", "stages": [{"saddle_between": "the reactants' complex and an intermediate that of the reacting bonds has only the old H–N and the new Ti–N, by descents in DFT", "imaginary_mode_cm-1": "39i", "enthalpy_over_the_free_reactants_at_298_K_kJ_mol": {"ωB97M-V": 51.2, "PW6B95-D3(BJ)": 58.0, "PBE0-D3(BJ)": 46.4, "r²SCAN-D4": 50.4, "range": "11.6 kJ/mol, 23% of their mean size", "signs": "agree"}, "of_which_zero_point_kJ_mol": 5.4, "entropy_at_298_K_J_mol_K": -156.5, "parting": ["Ti–Cl 4.25 Å, order 0.03", "H–N 1.10 Å, order 0.72"], "forming": ["Ti–N 2.09 Å, order 0.76", "H–Cl 1.81 Å, order 0.43"], "charge_on_the_first_reactants_atoms_e": -0.18, "structure_Å": "Ti 0.00 0.00 0.00; C -2.04 0.67 -0.86; H -2.71 -0.10 -1.27; C -1.02 1.40 -1.53; H -0.75 1.31 -2.58; C -0.37 2.21 -0.56; H 0.49 2.85 -0.74; C -1.00 1.99 0.69; H -0.73 2.46 1.64; C -2.03 1.04 0.51; H -2.68 0.58 1.25; Cl -3.81 -1.75 0.72; Cl 1.35 -0.76 -1.59; N 1.10 0.32 1.46; H 1.92 -0.28 1.53; H 1.14 1.03 2.18; N -0.90 -1.81 0.51; H -0.54 -2.18 1.39; H -2.00 -1.79 0.61; H -0.71 -2.52 -0.20"}, {"saddle_between": "an intermediate that of the reacting bonds has only the old H–N and the new Ti–N and the products' complex, by descents in DFT", "imaginary_mode_cm-1": "283i", "enthalpy_over_the_free_reactants_at_298_K_kJ_mol": {"ωB97M-V": 62.0, "PW6B95-D3(BJ)": 67.4, "PBE0-D3(BJ)": 64.6, "r²SCAN-D4": 66.4, "range": "5.4 kJ/mol, 8% of their mean size", "signs": "agree"}, "of_which_zero_point_kJ_mol": -6.5, "entropy_at_298_K_J_mol_K": -136.3, "parting": ["Ti–Cl 4.03 Å, order 0.04", "H–N 2.43 Å, order 0.00"], "forming": ["Ti–N 1.89 Å, order 1.17", "H–Cl 1.30 Å, order 0.92"], "charge_on_the_first_reactants_atoms_e": 0.0, "structure_Å": "Ti 0.00 0.00 0.00; C 0.97 0.40 -2.11; H 1.04 -0.41 -2.83; C -0.12 1.29 -1.94; H -1.05 1.29 -2.51; C 0.18 2.16 -0.85; H -0.48 2.92 -0.44; C 1.45 1.79 -0.35; H 1.95 2.24 0.51; C 1.94 0.71 -1.13; H 2.88 0.18 -0.98; Cl 2.29 -3.02 -1.35; Cl -1.63 0.73 1.38; N 1.24 -0.79 1.19; H 2.22 -0.63 1.35; H 0.88 -1.44 1.89; N -0.83 -1.45 -0.89; H -1.33 -2.12 -0.33; H -0.96 -1.65 -1.87; H 1.41 -2.36 -0.67"}], "lowest_complexes_found": [{"what": "the reactants' complex", "enthalpy_over_the_free_reactants_at_298_K_kJ_mol": {"ωB97M-V": -22.4, "PW6B95-D3(BJ)": -21.0, "PBE0-D3(BJ)": -20.4, "r²SCAN-D4": -18.9, "range": "3.5 kJ/mol, 17% of their mean size", "signs": "agree"}, "entropy_at_298_K_J_mol_K": -150.0, "parting": ["Ti–Cl 2.37 Å, order 0.96", "H–N 1.01 Å, order 0.95"], "forming": ["Ti–N 2.23 Å, order 0.50", "H–Cl 2.71 Å, order 0.00"], "charge_on_the_first_reactants_atoms_e": -0.24}]}], "rates": {"°C": [100, 200, 300, 400], "log10_rate_constant_cm3_per_molecule_and_s": {"ωB97M-V": [-22.4, -20.5, -19.3, -18.4], "PW6B95-D3(BJ)": [-23.3, -21.2, -19.8, -18.9], "PBE0-D3(BJ)": [-22.8, -20.6, -19.3, -18.3], "r²SCAN-D4": [-23.0, -20.9, -19.5, -18.5], "range": [0.9, 0.7, 0.5, 0.6]}, "ωB97M-V_log10_chance_per_collision": [-13.2, -11.3, -10.1, -9.3], "ωB97M-V_limited_at_300_°C_by": "a saddle", "ωB97M-V_tunnelling_factor_at_the_highest_saddle": [1.0, 1.0, 1.0, 1.0]}, "run_times": ["search over shapes, conformers and spins, with the learned potential OrbMol-v2, 4 runs (2 to 18 atoms): 10 to 114 s each on 4 vCPUs (AMD EPYC).", "ωB97X-D3(BJ) relaxations and vibrations, and single points in four functionals, in PySCF, 2 runs (16 to 18 atoms): 1,008 to 3,474 s each on 8 vCPUs (AMD EPYC).", "ωB97X-D3(BJ) relaxations and vibrations, and single points in four functionals, in PySCF, 2 runs (2 to 4 atoms): 8 to 16 s each on 4 vCPUs (AMD EPYC).", "search for a reaction's path, with the learned potential OrbMol-v2, 2 runs (20 atoms): 1,099 to 1,135 s each on 16 vCPUs (AMD EPYC).", "ωB97X-D3(BJ) saddle search and vibrations, and single points in four functionals, in PySCF, 2 runs (20 atoms): 5,286 to 6,788 s each on 16 vCPUs (AMD EPYC).", "ωB97X-D3(BJ) relaxation of a complex, its vibrations, and single points in four functionals, in PySCF, 2 runs (20 atoms): 1,975 to 2,337 s each on 16 vCPUs (AMD EPYC, Intel Xeon).", "CCSD(T) in a triple-zeta basis, and MP2 in that and a quadruple-zeta one, in PySCF, 2 runs (16 to 18 atoms): 4,474 to 9,834 s each on 32 vCPUs (AMD EPYC, Intel Xeon).", "CCSD(T) in a triple-zeta basis, and MP2 in that and a quadruple-zeta one, in PySCF, 2 runs (2 to 4 atoms): 4 to 8 s each on 4 vCPUs (AMD EPYC)."]}